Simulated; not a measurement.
{"property": "how strain changes a point defect's energies", "host": "polar Hf0.5Zr0.5O2 with its cations ordered", "formula": "HfZrO4", "defect": "Sc on a site of Hf paired with Sr on a site of Hf", "symbol": "Sc_Hf–Sr_Hf", "method": "Plane-wave PAW DFT, in a supercell of 144 sites with one k-point away from Γ, Gaussian smearing of 0.01 eV and no symmetry, at 0 K and without vibrations, dispersion or spin–orbit coupling. Each charge starts from its own lowest site, structure and spin, which a search of many sites, rebonded shapes and random moves had found in r²SCAN and HSE06, without strain and with an older build. HSE06 relaxed the atoms to 0.005 eV/Å without strain, and to 0.01 at each strain of the series. DD-r²SCAN and r²SCAN each moved the atoms again, without strain. Each method has its own lattice and elastic constants, and its cutoff's middle is 510 eV in HSE06, 570 eV in DD-r²SCAN and 570 eV in r²SCAN. DD-r²SCAN is a dielectric-dependent global hybrid on r²SCAN, whose 20.5% of exact exchange is the inverse of r²SCAN's optical permittivity. Each relaxed cell was searched for lower electronic states. A strained one starts from the unstrained structure and magnetic order, so another form may come lower under strain. Dipoles come from the stress less the perfect supercell's, averaged over the defect's own symmetry. Charged formation energies have Kumagai and Oba's correction, with r²SCAN's static permittivity and its slope in the strain. Their dipoles take the band edge's own slope, in place of the program's estimated offset.", "known_error": "Against measurements, and as a share of their mean size, HSE06 missed the volumes of 12 dopants in Si, Ge, GaAs and diamond by 20% on average, the pressure shifts of 16 levels in Si, Ge, GaAs and InP by 19%, and the traceless dipoles of 6 defects in Si and diamond by 26%, with every clear sign right. Most of those levels' shifts are largely the band's own. No other host was checked, and so no oxide or nitride.", "definitions": "Strain and stress are positive in tension. The conventional cell's a lies along x and its b in the plane of x and y, and tensors are listed as xx, yy, zz, yz, xz and xy. The elastic dipole is minus the formation energy's slope in the strain, with the atoms' chemical potentials fixed. The relaxation volume is that energy's slope in the pressure, where 1 Å³ is 6.24 meV/GPa. It's the crystal's change of volume at a fixed number of sites. An atom's listed neighbours are only its nearest, and may leave out bonds that are over about a tenth longer. A charged defect's values depend on where its electrons go, and have the Fermi level tied to the valence band's top unless they name the conduction band. Where a strain splits either edge, dipoles and slopes take its mean, while the series takes the highest valence state and the lowest conduction one. Under biaxial strain the crystal is a film on the named plane with a free face, and under uniaxial stress a bar along the named direction with free sides, both by linear elasticity. The values hold only for the printed form and its copies under the host's symmetry. Any form on an unlike site or along an unlike bond wasn't strained, though it can lie close in energy and have slopes of the other sign.", "notes": ["At the charge -3: In the search this pair lay above its separated parts at every Fermi level, so it isn't bound, and would last only while they can't move.", "By the search it can also take the charge 0, +1 and +2, at which it wasn't strained."], "host_crystal": {"space_group": "Pc", "a_b_c_Å": {"HSE06": [5.256, 5.046, 5.072], "DD-r²SCAN": [5.242, 5.034, 5.059], "r²SCAN": [5.265, 5.051, 5.078]}, "β_in_HSE06_degrees": 90.2, "volume_per_atom_Å3": {"HSE06": 11.21, "DD-r²SCAN": 11.13, "r²SCAN": 11.25}, "bulk_modulus_GPa": {"HSE06": 215, "DD-r²SCAN": 227, "r²SCAN": 214}, "elastic_constants_in_HSE06_GPa": {"C11": 370, "C12": 141, "C13": 105, "C22": 415, "C23": 132, "C25": 3, "C33": 406, "C35": 3, "C44": 95, "C46": -2, "C55": 88, "C66": 130}, "band_gap_eV": {"HSE06": 5.63, "DD-r²SCAN": 6.36, "r²SCAN": 4.47}, "gap_under_pressure_meV_per_GPa": {"HSE06": 10.9, "DD-r²SCAN": 13.5, "r²SCAN": 13.0}, "dipole_to_add_per_unit_charge_for_the_conduction_band_in_HSE06_eV": [-0.3, 3.6, 4.3, 0.0, 0.6, 0.0]}, "states": [{"charge": -1, "net_spin_μB": 0, "structure_in_HSE06": {"point_group_within_0.1_Å": "1", "in_words": "One Sc has 4 O at 1.99 to 2.11 Å and 3 O at 2.28 to 2.41 Å, and lies 0.42 Å from a site of Hf, which in the perfect crystal has 7 neighbours at a mean 2.15 Å. One Sr has 7 O at 2.33 to 2.56 Å, and lies 0.30 Å from a site of Hf, which in the perfect crystal has 7 neighbours at a mean 2.15 Å. The host's other largest moves are O by 0.84 Å and O by 0.34 Å.", "nearest_atoms_Å": ["Sc -1.39 -1.17 0.12", "Sr 1.39 1.17 -0.12", "O -1.91 0.47 -0.88", "O -2.55 -2.35 1.23", "O -0.45 -0.20 1.67", "O 0.44 -1.07 -0.92", "O -2.69 -2.30 -1.38", "O 0.03 2.51 1.21", "O 3.37 0.24 -1.03", "O 0.12 -2.71 1.19", "O 2.16 0.33 2.00", "O 0.10 -2.43 -1.31", "O -0.14 2.50 -1.48", "O 2.73 2.85 -1.47", "O 2.83 2.79 1.20"]}, "Bader_charges_and_volumes_in_HSE06": "Sc +2.16 e and 8.2 Å³; Sr +1.61 e and 14.7 Å³; the perfect host's Hf +2.78 e and 9.7 Å³; the perfect host's O -1.38 e and 11.9 Å³; the perfect host's Zr +2.74 e and 9.8 Å³", "elastic_dipole_eV": {"HSE06": [15.3, 16.9, 24.4, -0.7, -0.1, -2.9], "DD-r²SCAN": [16.3, 17.1, 24.6, -0.7, -0.7, -2.9], "r²SCAN": [15.8, 16.4, 23.9, -0.5, -0.6, -2.9]}, "relaxation_volume_Å3": {"HSE06": 14.0, "DD-r²SCAN": 13.7, "r²SCAN": 14.1}, "relaxation_volume_with_the_Fermi_level_at_the_conduction_band_Å3": {"HSE06": 12.3, "DD-r²SCAN": 11.6, "r²SCAN": 12.0}, "slopes_of_the_formation_energy": {"meV_per_%_of_biaxial_strain": {"(0 0 1)": {"HSE06": -179, "DD-r²SCAN": -186, "r²SCAN": -178}}, "meV_per_%_of_strain_under_uniaxial_stress": {"[1 0 0]": {"HSE06": -64, "DD-r²SCAN": -68, "r²SCAN": -68}}}}, {"charge": -3, "net_spin_μB": 0, "structure_in_HSE06": {"point_group_within_0.1_Å": "1", "in_words": "One Sc has 7 O at 2.00 to 2.29 Å, and lies on a site of Hf, which in the perfect crystal has 7 neighbours at a mean 2.15 Å. One Sr has 7 O at 2.25 to 2.47 Å, and lies on a site of Hf, which in the perfect crystal has 7 neighbours at a mean 2.15 Å. The host's other largest moves are O by 0.35 Å and O by 0.32 Å.", "nearest_atoms_Å": ["Sr 1.27 -1.32 0.02", "Sc -1.27 1.32 -0.02", "O 0.31 0.48 -0.92", "O -2.19 -0.42 -0.75", "O -2.69 2.29 1.26", "O -0.69 0.24 1.80", "O -0.04 2.68 1.25", "O -2.87 2.33 -1.30", "O -0.18 2.86 -1.32", "O -0.17 -2.54 1.37", "O 3.24 -0.30 -0.86", "O 1.95 -0.37 2.14", "O -0.35 -2.55 -1.36", "O 2.55 -2.91 -1.36", "O 2.67 -2.85 1.36"]}, "Bader_charges_and_volumes_in_HSE06": "Sc +2.17 e and 8.2 Å³; Sr +1.59 e and 13.9 Å³", "elastic_dipole_eV": {"HSE06": [13.5, 28.4, 26.4, -3.0, 0.5, -0.1], "DD-r²SCAN": [14.9, 29.7, 27.5, -3.0, 0.3, -0.1], "r²SCAN": [14.1, 28.2, 26.6, -2.9, 0.2, -0.2]}, "relaxation_volume_Å3": {"HSE06": 16.4, "DD-r²SCAN": 16.7, "r²SCAN": 16.8}, "relaxation_volume_with_the_Fermi_level_at_the_conduction_band_Å3": {"HSE06": 11.2, "DD-r²SCAN": 10.2, "r²SCAN": 10.6}, "slopes_of_the_formation_energy": {"meV_per_%_of_biaxial_strain": {"(0 0 1)": {"HSE06": -264, "DD-r²SCAN": -280, "r²SCAN": -262}}, "meV_per_%_of_strain_under_uniaxial_stress": {"[1 0 0]": {"HSE06": -10, "DD-r²SCAN": -11, "r²SCAN": -10}}}}], "levels": [{"transition": "(-1/-3)", "above_the_valence_band_eV": {"HSE06": 1.62, "DD-r²SCAN": 1.91, "r²SCAN": 0.78}, "growth_of_its_distance_from_the_valence_band_meV_per_GPa": {"HSE06": 7, "DD-r²SCAN": 9, "r²SCAN": 9}, "growth_of_its_distance_from_the_conduction_band_meV_per_GPa": {"HSE06": 3, "DD-r²SCAN": 4, "r²SCAN": 4}}], "agreement_of_the_methods": "Each of the defect's volumes and slopes has 3 methods. Of the 10 that aren't close to zero, they agree on every sign, and their range is a median 7% of the largest size. They agree on the order of the charges' volumes.", "series_in_HSE06": {"hydrostatic_pressure": {"volume_change_%": [-1.5, 0.0, 1.5], "pressure_GPa": [3.38, 0.0, -3.06], "band_gap_eV": [5.668, 5.627, 5.598], "charge_-1": {"change_in_formation_energy_meV": [284, 0, -280], "mean_distance_from_Sc_to_its_4_nearest_O_Å": [2.033, 2.038, 2.041], "mean_distance_from_Sr_to_its_7_nearest_O_Å": [2.436, 2.454, 2.475]}, "charge_-3": {"change_in_formation_energy_meV": [342, 0, -323], "mean_distance_from_Sc_to_its_5_nearest_O_Å": [2.124, 2.134, 2.144], "mean_distance_from_Sr_to_its_7_nearest_O_Å": [2.38, 2.395, 2.41]}, "(-1/-3)_above_the_valence_band_eV": [1.647, 1.618, 1.597]}, "biaxial_strain_on_(0 0 1)": {"strain_%": [-2.0, -1.0, 0.0, 1.0, 2.0], "stress_GPa": [-10.21, -4.89, 0.0, 4.36, 8.01], "volume_change_per_unit_strain": 1.42, "band_gap_eV": [5.648, 5.638, 5.627, 5.625, 5.643], "rise_of_the_valence_top_beyond_its_mean_slope_meV": [0, -1, 0, -4, -19], "charge_-1": {"change_in_formation_energy_meV": [320, 172, 0, -180, -351], "mean_distance_from_Sc_to_its_4_nearest_O_Å": [2.026, 2.032, 2.038, 2.041, 2.041], "mean_distance_from_Sr_to_its_7_nearest_O_Å": [2.424, 2.438, 2.454, 2.472, 2.5]}, "charge_-3": {"change_in_formation_energy_meV": [498, 262, 0, -261, -497], "mean_distance_from_Sc_to_its_5_nearest_O_Å": [2.117, 2.126, 2.134, 2.141, 2.147], "mean_distance_from_Sr_to_its_7_nearest_O_Å": [2.371, 2.382, 2.395, 2.409, 2.423]}, "(-1/-3)_above_the_valence_band_eV": [1.707, 1.663, 1.618, 1.578, 1.545]}, "uniaxial_stress_along_[1 0 0]": {"strain_%": [-1.0, 0.0, 1.0], "stress_GPa": [-3.24, 0.0, 2.98], "volume_change_per_unit_strain": 0.55, "band_gap_eV": [5.607, 5.627, 5.648], "charge_-1": {"change_in_formation_energy_meV": [60, 0, -66], "mean_distance_from_Sc_to_its_4_nearest_O_Å": [2.035, 2.038, 2.04], "mean_distance_from_Sr_to_its_7_nearest_O_Å": [2.453, 2.454, 2.456]}, "charge_-3": {"change_in_formation_energy_meV": [7, 0, -13], "mean_distance_from_Sc_to_its_5_nearest_O_Å": [2.132, 2.134, 2.135], "mean_distance_from_Sr_to_its_7_nearest_O_Å": [2.391, 2.395, 2.4]}, "(-1/-3)_above_the_valence_band_eV": [1.592, 1.618, 1.644]}}, "run_times": ["HSE06 relaxation and search for lower states of the perfect supercell, in the DFT code (144 atoms): 38 s on one H100.", "HSE06 relaxation and search for lower states, in the DFT code, 2 runs (144 atoms): 41 to 45 s each on one H100.", "HSE06 relaxations and searches for lower states under strain of the perfect supercell, in the DFT code, 2 runs (144 atoms): 71 to 140 s each on one H200.", "HSE06 relaxations and searches for lower states under strain of the perfect supercell, in the DFT code (144 atoms): 72 s on one H100.", "HSE06 relaxations and searches for lower states under strain, in the DFT code, 2 runs (144 atoms): 253 to 357 s each on one H100.", "DD-r²SCAN relaxation and search for lower states of the perfect supercell, in the DFT code (144 atoms): 51 s on one H100.", "DD-r²SCAN relaxation and search for lower states, in the DFT code, 2 runs (144 atoms): 49 to 52 s each on one H100.", "r²SCAN relaxation and search for lower states of the perfect supercell, in the DFT code (144 atoms): 185 s on 8 vCPUs (AMD EPYC).", "r²SCAN relaxation and search for lower states, in the DFT code, 2 runs (144 atoms): 373 to 391 s each on 8 vCPUs (AMD EPYC 9755)."]}